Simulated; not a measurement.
{"material": "Fm-3m Ar(110) on Fm-3m Mg₂Ge(110)", "family": "junctions of semiconductors and insulators", "design": {"substrate": "Mg2Ge", "film": "Ar", "fit": 1}, "method": "One abrupt interface between two stoichiometric slabs in vacuum, at 0 K, with the film strained to the substrate. Indices are on the axes of each space group's standard setting. Each crystal was relaxed beforehand in r²SCAN+rVV10 in VASP. The learned potential PET-MAD ranked its faces and endings, and with D3 chose the arrangement, and but for magnetic metals and some other magnets set the film's thinning and inner displacements and each slab's far face, which DFT holds as they are. r²SCAN+rVV10 in our DFT code (PAW, 480 eV, dipole correction) relaxed up to 6 Å on each side of the interface, and the same atoms of each slab alone, for up to three pairs of endings. The values are those of the pair with the highest work of separation less the cost of its two cuts, which is the potential's less what the bare slabs gain in DFT. Band edges are those of the unstrained bulk crystals in HSE06, plus any spin–orbit shift from r²SCAN in VASP, lined up by the atoms' potentials in each slab's middle, and followed to the interface along any field there.", "check_against_measurements": {"summary": "The valence offsets were compared with published measurements on 103 pairs, whatever face was measured, and the conduction offsets on 40, many of them derived from measured gaps. They were 0.91 and 0.93 eV off (root mean square). Half of the valence offsets were within 0.38 eV, but 19 missed by over 1 eV, and the worst by 3.9 eV. Sorted afterwards, those with a face that is said to be made neutral by a partly filled plane, or with a warning of a field, did no better than predicting no change, and those with a gap of over 6 eV were about 1.2 eV off. The work and the dipole are unchecked. About a fifth of the library was added after this comparison: most of its magnets, ordered alloys and semimetals, every crystal of over 24 atoms, and those with Pr, Nd or a noble gas.", "properties": {"valence offset": {"bar": "missed, with a mean error in a change of 0.92 eV, against a bar of 0.35 and 1.76 for predicting no change", "least_change_taken_as_resolved": "0.95 eV"}, "conduction offset": {"bar": "missed, with a mean error in a change of 0.70 eV, against a bar of 0.35 and 1.42 for predicting no change", "least_change_taken_as_resolved": "0.95 eV"}}}, "known_limit": "Our DFT code often warns that a k-mesh, which is shifted off Γ, lacks the crystal's symmetry. For 107 bulk crystals with that warning, the HSE06 gaps were within 0.1 eV of VASP's. Its effect on the slabs is untested.", "warnings": ["Nothing tests how far the two crystals would react in time, or whether this interface could be grown. Other faces, endings or oxygen contents can give very different values."], "caution": "Some of these results are doubtful; see the notes after them.", "substrate": {"formula": "Mg2Ge", "space_group": "Fm-3m", "lattice_lengths_A": [6.343, 6.343, 6.343], "face": "(110)", "cells_in_the_ending": 1, "outer_planes_before_relaxing": "Mg₂Ge, Mg₂Ge at 2.2 Å", "on_the_relaxed_bare_face": "each element's outermost atom lies at a depth of 0.0 Å for Ge and 0.1 Å for Mg", "hse06_gap_eV": 0.42, "r2scan_rvv10_gap_without_spin_orbit_coupling_eV": 0.39, "spin_orbit_coupling_included": true, "bare_ionisation_energy_eV": 4.12, "bare_electron_affinity_eV": 3.7}, "film": {"formula": "Ar", "space_group": "Fm-3m", "lattice_lengths_A": [5.176, 5.176, 5.176], "face": "(110)", "cells_in_the_ending": 1, "outer_planes_before_relaxing": "Ar, Ar at 1.8 Å", "note": "The lattice lengths are the unstrained crystal's, and the bare levels the strained film's.", "hse06_gap_eV": 10.41, "r2scan_rvv10_gap_without_spin_orbit_coupling_eV": 9.53, "spin_orbit_coupling_included": false, "bare_ionisation_energy_eV": 10.9, "bare_electron_affinity_eV": 0.49}, "fit": "3 cells of Ar(110) on 2 of Mg₂Ge(110), with [1-1-2] along [001], in 56.9 Å² and 90 atoms; the film is strained by +0.0% and +0.0% in the plane and +0.4% along its normal", "values": {"valence_offset_eV": -6.98, "conduction_offset_eV": 3.01, "work_of_separation_J_per_m2": 0.05, "shortest_distance_across_A": 4.0, "interface_dipole_eV": -0.21, "alignment": "straddling (type I), with the lower conduction edge in Mg₂Ge and the higher valence edge in Mg₂Ge"}, "standard_errors": {}, "definitions": {"valence_offset_eV": "The film's valence edge less the substrate's.", "conduction_offset_eV": "The film's conduction edge less the substrate's.", "work_of_separation_J_per_m2": "The energy to part the interface into two relaxed slabs, with the film still strained.", "shortest_distance_across_A": "The shortest distance between an atom of the substrate and one of the film.", "interface_dipole_eV": "How far joining raises the film's levels against the substrate's, from where a common vacuum level puts them."}, "search": ["the learned potential PET-MAD, with D3's dispersion, relaxed 32 placings, and has a work of separation of 0.11 J/m² for this one", "Mg₂Ge ends, before relaxing and in one cell of its face, in Mg₂Ge, Mg₂Ge at 2.2 Å"], "other_endings": [], "bonding": "shortest distance across 4.00 Å (Ar–Mg, the film's atom first); contacts within 1.17 times their covalent radii and 0.7 Å of both atoms' shortest: none", "structure": {"cell_A": [[0.0, 6.342, 0.0], [-8.97, 0.0, 0.0], [0.0, 0.0, 56.0]], "symbols": "Mg Mg Ge Mg Mg Ge Mg Mg Ge Mg Mg Ge Mg Mg Ge Mg Mg Ge Mg Mg Ge Mg Mg Ge Mg Mg Ge Mg Mg Ge Mg Mg Ge Mg Mg Ge Mg Mg Ge Mg Mg Ge Mg Mg Ge Mg Mg Ge Mg Mg Ge Mg Mg Ge Mg Mg Ge Mg Mg Ge Ar Ar Ar Ar Ar Ar Ar Ar Ar Ar Ar Ar Ar Ar Ar Ar Ar Ar Ar Ar Ar Ar Ar Ar Ar Ar Ar Ar Ar Ar", "substrate_atoms": 60, "positions_from_the_learned_potential_A": [[-4.48, 4.63, 7.43], [-4.48, 1.71, 7.43], [-2.24, 3.17, 7.34], [-2.24, 1.61, 9.58], [-2.24, 4.73, 9.58], [-4.48, 0.0, 9.55], [-4.48, 4.76, 11.85], [-4.48, 1.59, 11.85], [-2.24, 3.17, 11.85], [-2.24, 1.59, 14.09], [-2.24, 4.76, 14.09], [-4.48, 0.0, 14.09], [-4.48, 4.76, 16.33], [-4.48, 1.59, 16.33], [-2.24, 3.17, 16.33], [-2.24, 1.59, 18.58], [-2.24, 4.76, 18.58], [-4.48, 0.0, 18.58], [-4.48, 4.76, 20.82], [-4.48, 1.59, 20.82], [-2.24, 3.17, 20.82], [-2.24, 1.57, 23.06], [-2.24, 4.77, 23.06], [-4.49, 6.34, 23.03], [-4.48, 4.79, 25.31], [-4.49, 1.55, 25.31], [-2.24, 3.17, 25.34], [-2.25, 1.45, 27.44], [-2.24, 4.89, 27.44], [-4.49, 6.34, 27.57], [-8.97, 4.63, 7.43], [-8.97, 1.71, 7.43], [-6.73, 3.17, 7.34], [-6.73, 1.61, 9.58], [-6.73, 4.73, 9.58], [-8.97, 0.0, 9.55], [0.0, 4.76, 11.85], [0.0, 1.59, 11.85], [-6.73, 3.17, 11.85], [-6.73, 1.59, 14.09], [-6.73, 4.76, 14.09], [0.0, 0.0, 14.09], [0.0, 4.76, 16.33], [0.0, 1.59, 16.33], [-6.73, 3.17, 16.33], [-6.73, 1.59, 18.58], [-6.73, 4.76, 18.58], [0.0, 0.0, 18.58], [0.0, 4.76, 20.82], [0.0, 1.59, 20.82], [-6.73, 3.17, 20.82], [-6.73, 1.57, 23.06], [-6.73, 4.77, 23.06], [-0.0, 6.34, 23.03], [-0.0, 4.79, 25.31], [-0.0, 1.55, 25.31], [-6.73, 3.17, 25.34], [-6.73, 1.45, 27.43], [-6.73, 4.89, 27.43], [-0.0, 6.34, 27.59], [-3.18, 3.15, 48.66], [-3.17, 6.31, 46.74], [-3.17, 3.15, 44.82], [-3.16, 6.33, 42.83], [-3.16, 3.16, 40.99], [-3.16, 6.33, 39.16], [-3.16, 3.16, 37.32], [-4.01, 0.34, 34.79], [-2.61, 3.34, 33.35], [-2.52, 0.05, 31.46], [-6.17, 5.26, 48.66], [-6.16, 2.08, 46.74], [-6.16, 5.27, 44.82], [-6.15, 2.1, 42.83], [-6.15, 5.28, 40.99], [-6.15, 2.1, 39.16], [-6.15, 5.28, 37.32], [-6.1, 3.26, 34.13], [-6.42, 6.09, 31.54], [-4.92, 2.96, 30.73], [-0.19, 1.03, 48.66], [-0.18, 4.19, 46.74], [-0.18, 1.04, 44.82], [-0.17, 4.22, 42.83], [-0.17, 1.05, 40.99], [-0.17, 4.22, 39.16], [-0.17, 1.05, 37.32], [-0.19, 4.27, 35.58], [-8.85, 0.93, 33.75], [-8.88, 3.22, 30.87]], "relaxed_positions_A": [[-4.48, 4.63, 7.43], [-4.48, 1.71, 7.43], [-2.24, 3.17, 7.34], [-2.24, 1.61, 9.58], [-2.24, 4.73, 9.58], [-4.48, 0.0, 9.55], [-4.48, 4.76, 11.85], [-4.48, 1.59, 11.85], [-2.24, 3.17, 11.85], [-2.24, 1.59, 14.09], [-2.24, 4.76, 14.09], [-4.48, 0.0, 14.09], [-4.48, 4.76, 16.33], [-4.48, 1.59, 16.33], [-2.24, 3.17, 16.33], [-2.24, 1.59, 18.58], [-2.24, 4.76, 18.58], [-4.48, 0.0, 18.58], [-4.48, 4.76, 20.82], [-4.48, 1.59, 20.82], [-2.24, 3.17, 20.82], [-2.24, 1.57, 23.07], [-2.24, 4.77, 23.07], [-4.48, 6.34, 23.04], [-4.48, 4.78, 25.32], [-4.48, 1.55, 25.32], [-2.24, 3.17, 25.36], [-2.24, 1.46, 27.47], [-2.24, 4.88, 27.47], [-4.48, 6.34, 27.6], [-8.97, 4.63, 7.43], [-8.97, 1.71, 7.43], [-6.73, 3.17, 7.34], [-6.73, 1.61, 9.58], [-6.73, 4.73, 9.58], [-8.97, 0.0, 9.55], [0.0, 4.76, 11.85], [0.0, 1.59, 11.85], [-6.73, 3.17, 11.85], [-6.73, 1.59, 14.09], [-6.73, 4.76, 14.09], [0.0, 0.0, 14.09], [0.0, 4.76, 16.33], [0.0, 1.59, 16.33], [-6.73, 3.17, 16.33], [-6.73, 1.59, 18.58], [-6.73, 4.76, 18.58], [0.0, 0.0, 18.58], [0.0, 4.76, 20.82], [0.0, 1.59, 20.82], [-6.73, 3.17, 20.82], [-6.73, 1.57, 23.07], [-6.73, 4.77, 23.07], [0.0, 6.34, 23.04], [0.0, 4.78, 25.32], [0.0, 1.55, 25.32], [-6.73, 3.17, 25.36], [-6.72, 1.45, 27.47], [-6.72, 4.88, 27.47], [0.0, 6.34, 27.61], [-3.25, 3.18, 48.63], [-3.24, 6.34, 46.7], [-3.24, 3.19, 44.79], [-3.23, 6.36, 42.8], [-3.23, 3.19, 40.96], [-3.23, 6.36, 39.12], [-3.23, 3.19, 37.29], [-3.96, 0.27, 34.81], [-2.63, 3.33, 33.34], [-2.53, 0.07, 31.43], [-6.24, 5.29, 48.63], [-6.23, 2.11, 46.7], [-6.23, 5.3, 44.79], [-6.22, 2.14, 42.8], [-6.22, 5.31, 40.96], [-6.22, 2.14, 39.12], [-6.22, 5.31, 37.29], [-6.08, 3.28, 34.14], [-6.4, 6.11, 31.55], [-4.93, 2.97, 30.71], [-0.26, 1.06, 48.63], [-0.25, 4.23, 46.7], [-0.25, 1.07, 44.79], [-0.24, 4.25, 42.8], [-0.24, 1.08, 40.96], [-0.24, 4.25, 39.12], [-0.24, 1.08, 37.29], [-0.19, 4.26, 35.58], [-8.88, 0.95, 33.76], [-8.84, 3.22, 30.9]], "largest_force_eV_per_A": 0.031}, "notes_on_the_results": {"warnings": ["The joined cell has rearranged, moving an atom of Ar in Ar by 2.2 Å, and another search could end elsewhere."]}, "run_times": ["structure search with the learned potential PET-MAD and D3 (90 atoms): 180 s on 16 vCPUs (AMD EPYC).", "r²SCAN+rVV10 potentials and edges of a bulk crystal in our DFT code, 2 runs (1 to 3 atoms): 4 to 9 s each on 16 vCPUs (AMD EPYC, Intel Xeon).", "HSE06 band edges of a bulk crystal in our DFT code, 2 runs (1 to 3 atoms): 5 to 9 s each on 16 vCPUs (AMD EPYC).", "r²SCAN+rVV10 relaxation of a slab in our DFT code, 3 runs (30 to 90 atoms): 24 to 170 s each on 16 vCPUs (AMD EPYC, Intel Xeon).", "r²SCAN+rVV10 single point of a slab in our DFT code, 3 runs (30 to 90 atoms): 30 to 103 s each on 16 vCPUs (Intel Xeon)."]}